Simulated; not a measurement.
{"material": "Fm-3m PbSe(100) on P6₃/mmc SrCuAs(10-10)", "family": "junctions of semiconductors and insulators", "design": {"substrate": "SrCuAs", "film": "PbSe", "fit": 1}, "method": "One abrupt interface between two stoichiometric slabs in vacuum, at 0 K, with the film strained to the substrate. Indices are on the axes of each space group's standard setting. Each crystal was relaxed beforehand in r²SCAN+rVV10 in VASP. The learned potential PET-MAD ranked its faces and endings, and with D3 chose the arrangement, and but for magnetic metals and some other magnets set the film's thinning and inner displacements and each slab's far face, which DFT holds as they are. r²SCAN+rVV10 in our DFT code (PAW, 480 eV, dipole correction) relaxed up to 6 Å on each side of the interface, and the same atoms of each slab alone, for up to three pairs of endings. The values are those of the pair with the highest work of separation less the cost of its two cuts, which is the potential's less what the bare slabs gain in DFT. Band edges are those of the unstrained bulk crystals in HSE06, plus any spin–orbit shift, lined up by the atoms' potentials in each slab's middle, and followed to the interface along any field there. The spin–orbit shifts of SrCuAs and PbSe are HSE06's own, on that build. They're how far the whole zone's edges move, against the mean potential, when the coupling is turned on.", "check_against_measurements": {"summary": "The valence offsets were compared with published measurements on 103 pairs, whatever face was measured, and the conduction offsets on 40, many of them derived from measured gaps. They were 0.91 and 0.93 eV off (root mean square). Half of the valence offsets were within 0.38 eV, but 19 missed by over 1 eV, and the worst by 3.9 eV. Sorted afterwards, those with a face that is said to be made neutral by a partly filled plane, or with a warning of a field, did no better than predicting no change, and those with a gap of over 6 eV were about 1.2 eV off. The work and the dipole are unchecked. About a fifth of the library was added after this comparison: most of its magnets, ordered alloys and semimetals, every crystal of over 24 atoms, and those with Pr, Nd or a noble gas.", "properties": {"valence offset": {"bar": "missed, with a mean error in a change of 0.92 eV, against a bar of 0.35 and 1.76 for predicting no change", "least_change_taken_as_resolved": "0.95 eV"}, "conduction offset": {"bar": "missed, with a mean error in a change of 0.70 eV, against a bar of 0.35 and 1.42 for predicting no change", "least_change_taken_as_resolved": "0.95 eV"}}}, "known_limit": "Our DFT code often warns that a k-mesh, which is shifted off Γ, lacks the crystal's symmetry. For 107 bulk crystals with that warning, the HSE06 gaps were within 0.1 eV of VASP's. Its effect on the slabs is untested.", "warnings": ["Nothing tests how far the two crystals would react in time, or whether this interface could be grown. Other faces, endings or oxygen contents can give very different values."], "caution": "Some of these results are doubtful; see the notes after them.", "substrate": {"formula": "SrCuAs", "space_group": "P6_3/mmc", "lattice_lengths_A": [4.242, 4.242, 8.512], "face": "(10-10)", "cells_in_the_ending": 1, "outer_planes_before_relaxing": "Cu, As at 1.2 Å, Sr₂ at 2.4 Å", "on_the_relaxed_bare_face": "each element's outermost atom lies at a depth of 0.0 Å for Cu, 0.8 Å for As and 2.1 Å for Sr", "hse06_gap_eV": 0.5, "r2scan_rvv10_gap_without_spin_orbit_coupling_eV": 0.11, "spin_orbit_coupling_included": true, "bare_ionisation_energy_eV": 3.51, "bare_electron_affinity_eV": 3.0}, "film": {"formula": "PbSe", "space_group": "Fm-3m", "lattice_lengths_A": [6.145, 6.145, 6.145], "face": "(100)", "cells_in_the_ending": 1, "outer_planes_before_relaxing": "PbSe, PbSe at 3.1 Å", "on_the_relaxed_bare_face": "each element's outermost atom lies at a depth of 0.0 Å for Se and 0.0 Å for Pb", "note": "The lattice lengths are the unstrained crystal's, and the bare levels the strained film's.", "hse06_gap_eV": 0.15, "r2scan_rvv10_gap_without_spin_orbit_coupling_eV": 0.57, "spin_orbit_coupling_included": true, "bare_ionisation_energy_eV": 4.36, "bare_electron_affinity_eV": 4.21}, "fit": "2 cells of PbSe(100) on 1 of SrCuAs(10-10), with [011] along [1-210], in 36.1 Å² and 68 atoms; the film is strained by −2.1% and −2.4% in the plane and +0.8% along its normal", "values": {"valence_offset_eV": null, "conduction_offset_eV": null, "work_of_separation_J_per_m2": 0.86, "shortest_distance_across_A": 2.36, "interface_dipole_eV": null, "alignment": null}, "standard_errors": {"valence_offset_eV": null, "conduction_offset_eV": null, "interface_dipole_eV": null}, "definitions": {"valence_offset_eV": "The film's valence edge less the substrate's.", "conduction_offset_eV": "The film's conduction edge less the substrate's.", "work_of_separation_J_per_m2": "The energy to part the interface into two relaxed slabs, with the film still strained.", "shortest_distance_across_A": "The shortest distance between an atom of the substrate and one of the film.", "interface_dipole_eV": "How far joining raises the film's levels against the substrate's, from where a common vacuum level puts them.", "standard_errors": "Rough allowances for tied endings, a field in a slab, charge in r²SCAN's bands or a semimetal's gap on the k-mesh. They aren't statistical, and leave out the method's own error."}, "search": ["the learned potential PET-MAD, with D3's dispersion, relaxed 32 placings, and has a work of separation of 0.97 J/m² for this one", "SrCuAs ends, before relaxing and in one cell of its face, in Cu, As at 1.2 Å, Sr₂ at 2.4 Å", "PbSe ends, before relaxing and in one cell of its face, in PbSe, PbSe at 3.1 Å"], "other_endings": [], "bonding": "shortest distance across 2.36 Å (Se–Cu, the film's atom first); contacts within 1.17 times their covalent radii and 0.7 Å of both atoms' shortest: Se–Cu 2.8 per nm² at 2.36 Å, Pb–As 2.8 per nm² at 3.08 Å, Se–Sr 5.5 per nm² at 3.16–3.38 Å", "structure": {"cell_A": [[4.242, 0.0, 0.0], [0.0, 8.512, 0.0], [0.0, 0.0, 60.48]], "symbols": "Cu As Sr Sr Cu As Cu As Sr Sr Cu As Cu As Sr Sr Cu As Cu As Sr Sr Cu As Cu As Sr Sr Cu As Cu As Sr Sr As Cu Pb Se Pb Se Pb Se Pb Se Pb Se Pb Se Pb Se Pb Se Pb Se Pb Se Pb Se Pb Se Pb Se Pb Se Pb Se Pb Se", "substrate_atoms": 36, "positions_from_the_learned_potential_A": [[2.12, 6.38, 7.1], [4.24, 6.38, 7.94], [2.12, 0.02, 9.21], [2.12, 4.23, 9.21], [4.24, 6.38, 10.38], [0.0, 2.13, 10.33], [2.12, 2.13, 11.6], [2.12, 6.38, 11.59], [0.0, 0.0, 12.82], [0.0, 4.26, 12.82], [2.12, 6.38, 14.04], [2.12, 2.13, 14.04], [0.0, 2.13, 15.27], [0.0, 6.38, 15.27], [2.12, 0.0, 16.49], [2.12, 4.26, 16.49], [4.24, 6.38, 17.72], [4.24, 2.13, 17.72], [2.12, 2.13, 18.94], [2.12, 6.38, 18.94], [0.0, 0.0, 20.17], [0.0, 4.26, 20.17], [2.12, 6.38, 21.39], [2.12, 2.13, 21.39], [0.0, 2.13, 22.62], [0.0, 6.38, 22.62], [2.12, 8.51, 23.85], [2.12, 4.26, 23.84], [0.0, 6.4, 25.05], [4.24, 2.11, 25.07], [2.12, 2.14, 26.25], [2.12, 6.4, 26.24], [0.0, 8.31, 27.64], [0.0, 4.33, 27.5], [2.12, 2.15, 28.65], [4.23, 2.08, 29.72], [4.23, 1.46, 53.36], [2.12, 3.59, 53.38], [2.11, 3.59, 50.45], [4.23, 1.46, 50.44], [4.24, 1.46, 47.24], [2.12, 3.59, 47.24], [2.12, 3.59, 44.15], [4.24, 1.46, 44.15], [4.24, 1.46, 41.05], [2.12, 3.59, 41.05], [2.12, 3.59, 37.96], [4.24, 1.46, 37.96], [4.24, 1.49, 34.97], [2.12, 3.6, 34.93], [2.12, 4.13, 30.98], [0.02, 1.69, 32.06], [4.23, 5.72, 53.36], [2.12, 7.84, 53.38], [2.11, 7.85, 50.45], [4.23, 5.72, 50.44], [4.24, 5.72, 47.24], [2.12, 7.85, 47.24], [2.12, 7.85, 44.15], [4.24, 5.72, 44.15], [4.24, 5.72, 41.05], [2.12, 7.85, 41.05], [2.12, 7.85, 37.96], [4.24, 5.72, 37.96], [4.24, 5.67, 34.97], [2.13, 7.81, 34.63], [2.13, 8.28, 31.65], [0.01, 6.03, 30.14]], "relaxed_positions_A": [[2.12, 6.38, 7.1], [4.24, 6.38, 7.94], [2.12, 0.02, 9.21], [2.12, 4.23, 9.21], [4.24, 6.38, 10.38], [0.0, 2.13, 10.33], [2.12, 2.13, 11.6], [2.12, 6.38, 11.59], [0.0, 0.0, 12.82], [0.0, 4.26, 12.82], [2.12, 6.38, 14.04], [2.12, 2.13, 14.04], [0.0, 2.13, 15.27], [0.0, 6.38, 15.27], [2.12, 0.0, 16.49], [2.12, 4.26, 16.49], [4.24, 6.38, 17.72], [4.24, 2.13, 17.72], [2.12, 2.13, 18.94], [2.12, 6.38, 18.94], [0.0, 0.0, 20.17], [0.0, 4.26, 20.17], [2.12, 6.38, 21.39], [2.12, 2.13, 21.39], [0.0, 2.13, 22.62], [0.0, 6.38, 22.62], [2.12, 8.5, 23.84], [2.12, 4.26, 23.84], [0.0, 6.39, 25.04], [4.24, 2.1, 25.1], [2.12, 2.12, 26.26], [2.12, 6.39, 26.26], [0.0, 8.31, 27.61], [0.0, 4.34, 27.51], [2.12, 2.15, 28.69], [4.24, 2.06, 29.74], [4.24, 1.47, 53.33], [2.12, 3.59, 53.35], [2.12, 3.6, 50.43], [4.24, 1.47, 50.42], [4.24, 1.47, 47.22], [2.12, 3.6, 47.22], [2.12, 3.6, 44.13], [4.24, 1.47, 44.13], [4.24, 1.47, 41.03], [2.12, 3.6, 41.03], [2.12, 3.6, 37.93], [4.24, 1.47, 37.93], [4.24, 1.47, 34.95], [2.12, 3.6, 34.95], [2.12, 4.18, 31.0], [0.0, 1.81, 32.09], [4.24, 5.72, 53.33], [2.12, 7.85, 53.35], [2.12, 7.86, 50.43], [4.24, 5.73, 50.42], [4.24, 5.73, 47.22], [2.12, 7.85, 47.22], [2.12, 7.85, 44.13], [4.24, 5.73, 44.13], [4.24, 5.73, 41.03], [2.12, 7.85, 41.03], [2.12, 7.85, 37.93], [4.24, 5.73, 37.93], [4.24, 5.68, 34.95], [2.12, 7.81, 34.64], [2.13, 8.42, 31.53], [0.0, 6.08, 30.15]], "largest_force_eV_per_A": 0.017}, "notes_on_the_results": {"warnings": ["Spin–orbit coupling may close or invert PbSe's gap, so its edges may be out by a few tenths of an eV.", "The joined cell has rearranged, moving an atom of Se in PbSe by 1.6 Å, and another search could end elsewhere.", "The comparison with measurements had no search of the whole zone, and took every spin–orbit shift from r²SCAN, so it doesn't test how the edges of SrCuAs and PbSe are found here."], "why_null": "Values of valence_offset_eV, conduction_offset_eV, interface_dipole_eV and alignment that aren't known to be sound are left out."}, "run_times": ["structure search with the learned potential PET-MAD and D3 (68 atoms): 98 s on 16 vCPUs (AMD EPYC).", "r²SCAN+rVV10 potentials and edges of a bulk crystal in our DFT code, 2 runs (2 to 6 atoms): 4 to 8 s each on 16 vCPUs (AMD EPYC).", "HSE06 band edges of a bulk crystal in our DFT code, 2 runs (2 to 6 atoms): 6 to 10 s each on 16 vCPUs (AMD EPYC).", "r²SCAN+rVV10 relaxation of a slab in our DFT code, 3 runs (32 to 68 atoms): 31 to 170 s each on 16 vCPUs (AMD EPYC, Intel Xeon).", "r²SCAN+rVV10 single point of a slab in our DFT code, 3 runs (32 to 68 atoms): 33 to 160 s each on 16 vCPUs (AMD EPYC).", "HSE06 band edges of SrCuAs, at listed points and over the zone, in our DFT code (6 atoms): 15 s on 16 vCPUs (AMD EPYC).", "HSE06 band edges of SrCuAs over the zone, without and with spin–orbit coupling, each started from r²SCAN, in our DFT code (6 atoms): 135 s on 16 vCPUs (Intel Xeon).", "HSE06 band edges of PbSe, at listed points and over the zone, in our DFT code (2 atoms): 9 s on 16 vCPUs (Intel Xeon).", "HSE06 band edges of PbSe over the zone, without and with spin–orbit coupling, each started from r²SCAN, in our DFT code (2 atoms): 41 s on 16 vCPUs (Intel Xeon)."]}